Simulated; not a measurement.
{"reaction": "Si(CH3)4 + SiCl2 → CH3Si(CH3)2SiCl2CH3", "what": "Insertion in the gas: SiCl2 inserts into the Si–CH3 bond.", "about": "One reaction of two uncharged molecules in the gas. The first is a precursor for atomic layer or chemical vapour deposition, a fragment of one or the product of its earlier exchanges, and the other a co-reactant, etchant, by-product or radical that it may meet. Such reactions run where doses overlap, and are only analogues of those on a surface. The reaction was listed by rule, so the same pair may react faster in another way, and its molecules may never have been made. Each is taken as a monomer, though some, such as BH3 and many of Al's, dimerise. Formulas show which atoms are joined, and no multiple bonds.", "method": {"program": "PySCF 2.15.1, in Gaussian basis sets with density fitting. Elements beyond Kr have scalar-relativistic core potentials, and lighter ones no relativity.", "search": "The learned potential OrbMol-v2 searched each molecule's shapes, conformers and spins. It sought the path from random guesses with the bonds half made, and by drawing the free molecules together, and followed each saddle down on both sides. Isomers of one complex are taken to interconvert freely.", "structures": "The lowest few forms of each molecule and the lowest path's saddles were relaxed in ωB97X-D3(BJ), in def2-TZVP with def2-SVP on C and H. So were that path's intermediates, and the reactants' complex and the deepest one where the potential binds them by over 34 kJ/mol, in one whole spin. That functional also gave the harmonic vibrations (by finite differences), the dipoles, the Mayer bond orders and the Hirshfeld charges, whose free atoms are spherical, spin-restricted Hartree–Fock ones.", "energies": "Single points on those structures in def2-TZVPD, with no counterpoise correction. ωB97M-V is the main method, and each molecule has the spin that is lowest in it. Open shells are unrestricted, and so is a singlet saddle, pair's complex or molecule with a partly filled d shell, where ωB97X-D3(BJ) finds that lower. Those states were tested for stability only in that functional, from which the others start. The d⁰ molecules of Cr, Ru and Os were tested too, unless a doubt says otherwise, but are taken as open shells only where all four functionals prefer that by 8 kJ/mol or more, since exact exchange favours it. Other singlet molecules are restricted and untested. r²SCAN has no exact exchange, and usually puts barriers too low. Spin–orbit coupling is left out, but for the levels of free O, OH and halogen atoms, which are from separate first-order PBE0 runs in our DFT code.", "CCSD(T)": "On restricted Hartree–Fock orbitals with a frozen core, in def2-TZVPP, plus MP2's change on going to def2-QZVPP. It isn't extrapolated to a complete basis. Transition metals' outer s and p shells, and the d shells of Ga to Br and In to I, are correlated in these valence bases with no counterpoise correction, which overbinds their saddles and complexes (by up to 26 kJ/mol, or 39%, in a few tests in MP2).", "thermal_terms": "Ideal gases at 1 bar, of rigid rotors with unscaled harmonic vibrations, each in one conformer. The entropy of modes under about 100 cm⁻¹ is damped by Grimme's formula. All the methods share these terms.", "rates": "Transition-state theory from the free reactants over each saddle, with Eckart's tunnelling. That is in series with their meeting, as hard spheres 5 Å across, and with the products' parting, by detailed balance with such a meeting (or for a single product, with its falling apart at kT/h). They're forward rates, in the limit of high pressure, with any complex in a steady state. An error of 10 kJ/mol changes one eightfold at 300 °C. The shared entropies' error can be tenfold too, and isn't in the spread."}, "known_errors": ["Against measurements on small molecules, ωB97M-V missed three of our five marks. Its reaction enthalpies are off by 7 kJ/mol on average (8%) in 27 cases with no transition metal, which passed, and by 20 (24%) in 14 with one, which missed. Its 16 rates of abstraction are off threefold on average, which passed. Its 12 other rates are off twentyfold, and their changes between like cases by 106%, which missed. The worst are its only two of transition metals: Ti(NMe2)4 with NH3 is ten million times too slow, for no known reason, and Fe(CO)4 with H2, which changes spin, 20,000 times too fast. Its 20 activation energies are off by 7 kJ/mol (42%), which missed. In that order CCSD(T), which lacks that Ti case, is off by 6%, 16%, elevenfold, eightfold and 21%. Four more cases have no calculated rate. Nearly all the rates are of silanes and germanes, and none is of Mo, W, Ru, Rh or Ir, nor of an exchange between centres, a silylation, an addition to an oxo or a transfer of O.", "In 47 random cases with a rate, most of them small, a separate search from other random starts gave one over ten times higher in 1 (2%), by 300,000 times, and over ten times lower in 2.", "DFT refines only the potential's lowest saddle for a stage, unless that fails. "], "molecules": {"Si(CH3)4": {"spin": "singlet", "reacting_bonds": ["Si–C 1.88 Å, order 1.12"], "charges_e": ["Si +0.39"], "dipole_D": 0.0, "symmetry_number": 12}, "SiCl2": {"spin": "singlet", "dipole_D": 0.89, "symmetry_number": 2}, "CH3Si(CH3)2SiCl2CH3": {"spin": "singlet", "reacting_bonds": ["Si–Si 2.32 Å, order 0.89", "Si–C 1.86 Å, order 1.16"], "charges_e": ["Si +0.28", "Si +0.27"], "dipole_D": 2.84, "symmetry_number": 1}}, "the_parted_bond_in_the_product": "Si–C 3.59 Å, order 0.00", "reaction_enthalpy_at_298_K_kJ_mol": {"ωB97M-V": -142.4, "PW6B95-D3(BJ)": -152.6, "PBE0-D3(BJ)": -171.4, "r²SCAN-D4": -167.9, "CCSD(T)": -152.9, "range": "29.0 kJ/mol, 18% of their mean size", "signs": "agree"}, "of_which_zero_point_kJ_mol": 6.5, "reaction_entropy_at_298_K_J_mol_K": -148.2, "ωB97M-V_reaction_free_energy_at_1_bar_kJ_mol": {"100 °C": -86.1, "200 °C": -70.1, "300 °C": -54.1, "400 °C": -38.1}, "paths": [{"whole_spin": "singlet", "tries": 128, "path": "The lowest found. A lower one may exist.", "stages": [{"saddle_between": "the reactants' complex and the product, by descents on the potential, whose saddle is like this one", "imaginary_mode_cm-1": "366i", "enthalpy_over_the_free_reactants_at_298_K_kJ_mol": {"ωB97M-V": 110.3, "PW6B95-D3(BJ)": 96.2, "PBE0-D3(BJ)": 84.7, "r²SCAN-D4": 84.8, "CCSD(T)": 110.2, "range": "25.6 kJ/mol, 26% of their mean size", "signs": "agree"}, "of_which_zero_point_kJ_mol": 5.6, "entropy_at_298_K_J_mol_K": -173.6, "parting": ["Si–C 2.24 Å, order 0.46"], "forming": ["Si–Si 2.41 Å, order 0.70", "Si–C 2.12 Å, order 0.69"], "charge_on_the_first_reactants_atoms_e": 0.16, "structure_Å": "C 0.00 0.00 0.00; H -0.77 0.56 0.56; H -0.24 -1.07 0.09; H -0.07 0.31 -1.06; Si 1.70 0.37 0.69; C 2.30 1.86 -0.29; H 1.60 2.71 -0.25; H 3.29 2.22 0.03; H 2.38 1.54 -1.34; C 3.07 -0.90 0.51; H 3.60 -0.76 -0.44; H 2.67 -1.92 0.57; H 3.80 -0.78 1.33; C 1.78 1.66 2.52; H 2.84 1.89 2.33; H 1.12 2.40 2.05; H 1.64 1.78 3.60; Cl 2.54 -0.64 4.42; Si 1.13 -0.32 2.92; Cl -0.61 0.30 3.90"}]}], "rates": {"°C": [100, 200, 300, 400], "log10_rate_constant_cm3_per_molecule_and_s": {"ωB97M-V": [-30.9, -27.6, -25.3, -23.7], "PW6B95-D3(BJ)": [-29.0, -26.0, -24.1, -22.7], "PBE0-D3(BJ)": [-27.4, -24.8, -23.0, -21.8], "r²SCAN-D4": [-27.4, -24.8, -23.0, -21.8], "CCSD(T)": [-30.9, -27.6, -25.3, -23.7], "range": [3.5, 2.8, 2.3, 1.9]}, "ωB97M-V_log10_chance_per_collision": [-21.5, -18.1, -15.9, -14.4], "ωB97M-V_limited_at_300_°C_by": "a saddle", "ωB97M-V_tunnelling_factor_at_the_highest_saddle": [1.1, 1.1, 1.0, 1.0]}, "doubts": ["A single product has to lose its energy in collisions, so at a reactor's low pressure the rate can be far lower, or the product may fall apart in another way."], "run_times": ["search over shapes, conformers and spins, with the learned potential OrbMol-v2, 3 runs (3 to 20 atoms): 10 to 30 s each on 4 vCPUs (AMD EPYC, Intel Xeon).", "ωB97X-D3(BJ) relaxations and vibrations, and single points in four functionals, in PySCF, 2 runs (17 to 20 atoms): 282 to 1,551 s each on 8 vCPUs (AMD EPYC, Intel Xeon).", "ωB97X-D3(BJ) relaxations and vibrations, and single points in four functionals, in PySCF (3 atoms): 74 s on 4 vCPUs (AMD EPYC).", "search for a reaction's path, with the learned potential OrbMol-v2, 2 runs (20 atoms): 631 to 639 s each on 16 vCPUs (AMD EPYC).", "ωB97X-D3(BJ) saddle search and vibrations, and single points in four functionals, in PySCF (20 atoms): 1,147 s on 8 vCPUs (Intel Xeon).", "CCSD(T) in a triple-zeta basis, and MP2 in that and a quadruple-zeta one, in PySCF, 2 runs (20 atoms): 2,733 to 3,135 s each on 32 vCPUs (Intel Xeon).", "CCSD(T) in a triple-zeta basis, and MP2 in that and a quadruple-zeta one, in PySCF (17 atoms): 1,135 s on 16 vCPUs (AMD EPYC).", "CCSD(T) in a triple-zeta basis, and MP2 in that and a quadruple-zeta one, in PySCF (3 atoms): 32 s on 4 vCPUs (AMD EPYC)."]}